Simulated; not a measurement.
{"series": "Clusters of 2 atoms on bare monoclinic ZrO₂(-111)", "what_changes": "the metal", "about": "These values are gathered from the members' own records, and the series may have further members that aren't given here. A pair of members is compared in the methods that have both. The methods disagree on it if two put it in opposite orders, each by more than any stated margin, and it's otherwise too close to tell if one is within that margin. Signs are counted likewise. A percentage is null where the mean size is within the margin. Agreement between methods doesn't show that they're right.", "quantities": [{"quantity": "binding per atom, against lone adatoms, in eV", "methods_and_checks": ["Slab DFT in our DFT code, on the lowest flat and heaped clusters that a search with learned potentials and DFT found. Each semilocal method relaxed those, and any hybrid's or VASP's values are single points. A positive binding is a gain. One that breaks or much stretches a bond of the slab counts as reacted, and is used only where no other was found, or where most clusters react. A cluster is heaped if an atom sits on top of others, or stands over 1.2 Å above one and clearly further from the slab, so an upright one counts. Any other is called flat, and can be tilted, puckered or even three-dimensional. Either may be a saddle. This method missed our own marks against measurements. In r²SCAN+rVV10, dimers' binding on metals had a median error of 47% (0.09 eV; always guessing the measured median gives 34%), too strong in 6 of 14, with the right sign in 10 of 11 changes over 0.1 eV. Lone atoms' binding, nearly all on metals, had a median error of 26% (0.53 eV; always guessing the measured median gives 15%), too strong in 21 of 26, with the right sign in 48 of 62 changes over 0.1 eV. Whether the flat cluster of six is the lower gave the observed wetting in 50 of 59 pairs, and wrongly said 'wets' in 9 and 'does not wet' in 0, while guessing that metals alone are wetted gets 50. No nitride, silica or passivated face was among these. The search can miss a form's lowest cluster, and the slab, its mesh or a sheet's cell can be too small. A search of twice the effort from another seed, on 25 random pairs whose surface mostly stays intact, ended over 0.1 eV lower for 8 of 129 structures and as much higher for 1 (by at most 1.2 eV, or 11% of that one's binding against free atoms). It found 6 forms that the first hadn't, and missed 3. With a denser mesh (and a metal one layer thicker) or a wider sheet, the binding per atom of 12 clusters of four against free atoms moved by at most 0.09 eV (2%). Heaped less flat moved by at most 0.11 eV (10% of its mean size), but for one case whose new search missed the lowest heap, by 2.0 eV."], "members": [{"member": "Co", "note": "Its own record lists doubts.", "r²SCAN+rVV10": 0.67, "PBEsol": 1.03, "rev-vdW-DF2": 0.93, "HSE06+D3(BJ)": 0.61}, {"member": "Cu", "r²SCAN+rVV10": 0.84, "PBEsol": 0.97, "rev-vdW-DF2": 0.91, "HSE06+D3(BJ)": 0.81}, {"member": "Ir", "note": "Its own record lists doubts.", "r²SCAN+rVV10": 1.11, "PBEsol": 1.08, "rev-vdW-DF2": 1.12, "HSE06+D3(BJ)": 1.03}, {"member": "Mo", "note": "Its own record lists doubts.", "r²SCAN+rVV10": 1.4, "PBEsol": 1.66, "rev-vdW-DF2": 1.69, "HSE06+D3(BJ)": 1.33}, {"member": "Rh", "note": "Its own record lists doubts.", "r²SCAN+rVV10": 0.66, "PBEsol": 0.83, "rev-vdW-DF2": 0.74, "HSE06+D3(BJ)": 0.62}, {"member": "Ru", "note": "Its own record lists doubts.", "r²SCAN+rVV10": 0.78, "PBEsol": 0.66, "rev-vdW-DF2": 0.67, "HSE06+D3(BJ)": 0.74}, {"member": "W", "note": "A reacted structure lies 0.6 eV lower in r²SCAN+rVV10. Its own record lists doubts.", "r²SCAN+rVV10": 1.48, "PBEsol": 1.46, "rev-vdW-DF2": 1.55, "HSE06+D3(BJ)": 1.41}], "agreement": {"margin": 0.04, "all methods": {"on_each_member's_sign": {"agree": 7, "disagree": 0}, "on_each_pair's_order": {"agree": 16, "disagree": 4, "too_close_to_tell": 1}}, "PBEsol against r²SCAN+rVV10": {"on_each_member's_sign": {"agree": 7, "disagree": 0}, "on_each_pair's_order": {"agree": 16, "disagree": 4, "too_close_to_tell": 1}, "mean_difference": 0.107, "mean_absolute_difference_as_percent_of_the_mean_size": 15.7, "mean_absolute_difference_in_changes_between_members_as_percent_of_their_mean_size": 52.0}, "rev-vdW-DF2 against r²SCAN+rVV10": {"on_each_member's_sign": {"agree": 7, "disagree": 0}, "on_each_pair's_order": {"agree": 16, "disagree": 3, "too_close_to_tell": 2}, "mean_difference": 0.0957, "mean_absolute_difference_as_percent_of_the_mean_size": 12.8, "mean_absolute_difference_in_changes_between_members_as_percent_of_their_mean_size": 40.2}, "HSE06+D3(BJ) against r²SCAN+rVV10": {"on_each_member's_sign": {"agree": 7, "disagree": 0}, "on_each_pair's_order": {"agree": 20, "disagree": 0, "too_close_to_tell": 1}, "mean_difference": -0.0557, "mean_absolute_difference_as_percent_of_the_mean_size": 5.6, "mean_absolute_difference_in_changes_between_members_as_percent_of_their_mean_size": 5.6}}}, {"quantity": "energy per atom over the bulk metal, in eV", "methods_and_checks": ["Slab DFT in our DFT code, on the lowest flat and heaped clusters that a search with learned potentials and DFT found. Each semilocal method relaxed those, and any hybrid's or VASP's values are single points. A positive binding is a gain. One that breaks or much stretches a bond of the slab counts as reacted, and is used only where no other was found, or where most clusters react. A cluster is heaped if an atom sits on top of others, or stands over 1.2 Å above one and clearly further from the slab, so an upright one counts. Any other is called flat, and can be tilted, puckered or even three-dimensional. Either may be a saddle. This method missed our own marks against measurements. In r²SCAN+rVV10, dimers' binding on metals had a median error of 47% (0.09 eV; always guessing the measured median gives 34%), too strong in 6 of 14, with the right sign in 10 of 11 changes over 0.1 eV. Lone atoms' binding, nearly all on metals, had a median error of 26% (0.53 eV; always guessing the measured median gives 15%), too strong in 21 of 26, with the right sign in 48 of 62 changes over 0.1 eV. Whether the flat cluster of six is the lower gave the observed wetting in 50 of 59 pairs, and wrongly said 'wets' in 9 and 'does not wet' in 0, while guessing that metals alone are wetted gets 50. No nitride, silica or passivated face was among these. The search can miss a form's lowest cluster, and the slab, its mesh or a sheet's cell can be too small. A search of twice the effort from another seed, on 25 random pairs whose surface mostly stays intact, ended over 0.1 eV lower for 8 of 129 structures and as much higher for 1 (by at most 1.2 eV, or 11% of that one's binding against free atoms). It found 6 forms that the first hadn't, and missed 3. With a denser mesh (and a metal one layer thicker) or a wider sheet, the binding per atom of 12 clusters of four against free atoms moved by at most 0.09 eV (2%). Heaped less flat moved by at most 0.11 eV (10% of its mean size), but for one case whose new search missed the lowest heap, by 2.0 eV."], "members": [{"member": "Co", "note": "Its own record lists doubts.", "r²SCAN+rVV10": 2.16, "PBEsol": 2.66, "rev-vdW-DF2": 2.45}, {"member": "Cu", "r²SCAN+rVV10": 1.67, "PBEsol": 1.66, "rev-vdW-DF2": 1.45}, {"member": "Ir", "note": "Its own record lists doubts.", "r²SCAN+rVV10": 3.36, "PBEsol": 3.5, "rev-vdW-DF2": 3.31}, {"member": "Mo", "note": "Its own record lists doubts.", "r²SCAN+rVV10": 3.31, "PBEsol": 3.31, "rev-vdW-DF2": 3.15}, {"member": "Rh", "note": "Its own record lists doubts.", "r²SCAN+rVV10": 2.42, "PBEsol": 2.55, "rev-vdW-DF2": 2.44}, {"member": "Ru", "note": "Its own record lists doubts.", "r²SCAN+rVV10": 3.24, "PBEsol": 3.5, "rev-vdW-DF2": 3.35}, {"member": "W", "note": "A reacted structure lies 0.6 eV lower in r²SCAN+rVV10. Its own record lists doubts.", "r²SCAN+rVV10": 4.42, "PBEsol": 4.29, "rev-vdW-DF2": 4.09}], "agreement": {"margin": 0.04, "all methods": {"on_each_member's_sign": {"agree": 7, "disagree": 0}, "on_each_pair's_order": {"agree": 18, "disagree": 2, "too_close_to_tell": 1}}, "PBEsol against r²SCAN+rVV10": {"on_each_member's_sign": {"agree": 7, "disagree": 0}, "on_each_pair's_order": {"agree": 18, "disagree": 2, "too_close_to_tell": 1}, "mean_difference": 0.127, "mean_absolute_difference_as_percent_of_the_mean_size": 5.7, "mean_absolute_difference_in_changes_between_members_as_percent_of_their_mean_size": 22.3}, "rev-vdW-DF2 against r²SCAN+rVV10": {"on_each_member's_sign": {"agree": 7, "disagree": 0}, "on_each_pair's_order": {"agree": 18, "disagree": 1, "too_close_to_tell": 2}, "mean_difference": -0.0486, "mean_absolute_difference_as_percent_of_the_mean_size": 5.7, "mean_absolute_difference_in_changes_between_members_as_percent_of_their_mean_size": 23.4}}}]}